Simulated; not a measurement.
{"material": "P6₃/mmc NiAs(10-10) on Pca2₁ HfO₂(110)", "family": "metals on semiconductors and insulators", "design": {"substrate": "HfO2 Pca2_1", "film": "NiAs", "fit": 1}, "method": "One abrupt interface between two stoichiometric slabs in vacuum, at 0 K, with the film strained to the substrate. Indices are on the axes of each space group's standard setting. Each crystal was relaxed beforehand in r²SCAN+rVV10 in VASP. The learned potential PET-MAD ranked its faces and endings, and with D3 chose the arrangement, and but for magnetic metals and some other magnets set the film's thinning and inner displacements and each slab's far face, which DFT holds as they are. r²SCAN+rVV10 in our DFT code (PAW, 480 eV, dipole correction) relaxed up to 6 Å on each side of the interface, and the same atoms of each slab alone, for up to three pairs of endings. The values are those of the pair with the highest work of separation less the cost of its two cuts, which is the potential's less what the bare slabs gain in DFT. Band edges are those of the unstrained bulk crystals in HSE06, plus any spin–orbit shift from r²SCAN in VASP, lined up by the atoms' potentials in each slab's middle, and followed to the interface along any field there.", "check_against_measurements": {"summary": "The barriers were compared with published measurements on 249 pairs, whatever face was measured and with a pair's two barriers related by its measured gap, and were 0.45 eV off for electrons and 0.53 for holes (root mean square), with the largest misses on wide gaps. Their differences between two substrates under one metal beat predicting none, though for electrons only narrowly without the gaps of over 5 eV, but those between two metals on one substrate didn't: they were 0.44 eV off against 0.38, though 70% of those measured at 0.2 eV or more had the right sign. The works were compared with those of 62 pairs, mostly from liquid drops on ceramics or glass and then raised by 28% (the median by which the solid metals' calculated surface energies exceed their liquids' measured surface tensions), and were 0.76 J/m² too high on average, most of all on nitrides, SiC and diamond, and their differences were worse than predicting none (1.04 against 0.54 J/m²). The dipole is unchecked. Where two metals' barriers were calculated to differ by 0.65 eV or more, the measured difference was typically a third of that, so a ranking of metals is the calculation's, and may not hold in real contacts. The 25 electron barriers that were calculated at 0.6 eV or less, with 1.5 eV or more for holes, were 0.5 eV too low on average. About a fifth of the library was added after this comparison: most of its magnets, ordered alloys and semimetals, every crystal of over 24 atoms, and those with Pr, Nd or a noble gas. Eleven electron barriers with those metals, seven of them Cr's, were then 0.77 eV off, or 0.43 without Cr on BN, which was 2.2 eV too low. Three more were stopped unfinished.", "properties": {"electron barrier": {"bar": "missed, with an error in a change of substrate of 0.63 eV, against a bar of 0.40 and 1.31 for predicting no change", "least_change_taken_as_resolved": "0.65 eV"}, "hole barrier": {"bar": "missed, with an error in a change of substrate of 0.80 eV, against a bar of 0.40 and 1.71 for predicting no change", "least_change_taken_as_resolved": "0.8 eV"}}, "failed": {"a barrier's change between two metals on one substrate": "an error of 0.44 eV, against a bar of 0.40 and 0.38 for predicting no change", "work of separation": "an error in a change of 1.04 J/m², against a bar of 0.45 and 0.54 for predicting no change"}}, "known_limit": "Against measurements of liquid metals on crystals with a gap, this method's works of separation did worse than predicting no change. They are those of ideal, clean faces, and can be many times the measured ones, above all on diamond, SiC and nitrides.", "warnings": ["Nothing tests how far the two crystals would react in time, or whether this interface could be grown. Other faces, endings or oxygen contents can give very different values."], "substrate": {"formula": "HfO2", "space_group": "Pca2_1", "lattice_lengths_A": [5.223, 5.015, 5.037], "face": "(110)", "cells_in_the_ending": 1, "outer_planes_before_relaxing": "HfO₃, Hf at 0.4 Å, O at 0.9 Å, O at 1.3 Å", "on_the_relaxed_bare_face": "each element's outermost atom lies at a depth of 0.0 Å for O and 0.4 Å for Hf", "hse06_gap_eV": 6.04, "r2scan_rvv10_gap_without_spin_orbit_coupling_eV": 4.95, "spin_orbit_coupling_included": true, "bare_ionisation_energy_eV": 7.11, "bare_electron_affinity_eV": 1.07}, "film": {"formula": "NiAs", "space_group": "P6_3/mmc", "lattice_lengths_A": [3.593, 3.593, 4.999], "face": "(10-10)", "cells_in_the_ending": 1, "outer_planes_before_relaxing": "As, Ni₂ at 1.0 Å, As at 2.1 Å", "on_the_relaxed_bare_face": "each element's outermost atom lies at a depth of 0.0 Å for As and 1.1 Å for Ni", "note": "The lattice lengths are the unstrained crystal's, and the bare levels the strained film's.", "bare_work_function_eV": 5.08}, "fit": "2 cells of NiAs(10-10) on 1 of HfO₂(110), with [0001] along [001], in 36.5 Å² and 92 atoms; the film is strained by +0.8% and +0.7% in the plane and −0.6% along its normal", "values": {"electron_barrier_eV": 2.07, "hole_barrier_eV": 3.97, "work_of_separation_J_per_m2": 0.82, "shortest_distance_across_A": 1.91, "interface_dipole_eV": 1.94}, "standard_errors": {}, "definitions": {"electron_barrier_eV": "The substrate's conduction edge less the Fermi level.", "hole_barrier_eV": "The Fermi level less the substrate's valence edge.", "work_of_separation_J_per_m2": "The energy to part the interface into two relaxed slabs, with the film still strained.", "shortest_distance_across_A": "The shortest distance between an atom of the substrate and one of the film.", "interface_dipole_eV": "How far joining raises the film's levels against the substrate's, from where a common vacuum level puts them."}, "search": ["the learned potential PET-MAD, with D3's dispersion, relaxed 32 placings of 2 pairs of endings, and has a work of separation of 0.99 J/m² for this one", "HfO₂ ends, before relaxing and in one cell of its face, in HfO₃, Hf at 0.4 Å, O at 0.9 Å, O at 1.3 Å", "NiAs ends, before relaxing and in one cell of its face, in As, Ni₂ at 1.0 Å, As at 2.1 Å"], "other_endings": ["in the same DFT with HfO₂ ending in O, Hf₂O at 0.6 Å, O₂ at 0.9 Å, HfO₃ at 2.4 Å, which ranks 0.05 J/m² behind: electron barrier 3.07 eV, hole barrier 2.97 eV, dipole +0.87 eV and work of separation 0.90 J/m², with a bare ionisation energy of 7.18 eV for HfO₂ and Ni–O nearest across (its joined cell's furthest atom, of As, moved 0.41 Å)"], "bonding": "shortest distance across 1.91 Å (As–O, the film's atom first); contacts within 1.17 times their covalent radii and 0.7 Å of both atoms' shortest: As–O 5.5 per nm² at 1.91–1.94 Å, Ni–Hf 11.0 per nm² at 2.95–3.47 Å", "structure": {"cell_A": [[5.037, 0.0, 0.0], [0.0, 7.24, 0.0], [0.0, 0.0, 43.2]], "symbols": "O O O Hf Hf O O Hf Hf O O O O O O Hf Hf O O Hf Hf O O O O O O Hf Hf O O Hf Hf O O O O O O Hf Hf O O Hf Hf O O O O O O Hf Hf O O Hf Hf O O O As Ni Ni As As Ni Ni As As Ni Ni As As Ni Ni As As Ni Ni As As Ni Ni As As Ni Ni As As Ni Ni As", "substrate_atoms": 60, "positions_from_the_learned_potential_A": [[1.21, 3.31, 6.96], [3.4, 0.47, 6.99], [3.82, 3.24, 7.13], [0.03, 4.9, 7.4], [4.98, 1.58, 7.43], [0.85, 6.81, 7.48], [3.27, 5.32, 8.29], [2.53, 3.36, 8.71], [2.54, 7.16, 8.73], [1.27, 1.67, 9.06], [0.75, 4.51, 9.16], [3.82, 1.63, 9.17], [1.26, 6.79, 10.53], [3.22, 3.94, 10.58], [3.78, 6.7, 10.67], [0.02, 1.24, 10.85], [5.02, 5.04, 10.99], [0.7, 3.07, 11.44], [3.21, 1.58, 11.89], [2.52, 6.87, 12.39], [2.52, 3.38, 12.52], [1.26, 5.2, 12.67], [0.69, 0.69, 12.74], [3.78, 5.09, 12.78], [1.26, 3.04, 14.18], [3.21, 0.19, 14.22], [3.78, 2.92, 14.29], [0.0, 4.74, 14.44], [0.0, 1.25, 14.56], [0.69, 6.54, 15.07], [3.21, 5.05, 15.5], [2.52, 3.11, 16.01], [2.52, 6.85, 16.14], [1.26, 1.43, 16.28], [0.69, 4.16, 16.36], [3.78, 1.32, 16.39], [1.26, 6.51, 17.8], [3.21, 3.67, 17.83], [3.78, 6.39, 17.91], [0.0, 0.98, 18.05], [0.0, 4.72, 18.18], [0.71, 2.78, 18.7], [3.27, 1.28, 19.2], [2.53, 6.57, 19.61], [2.5, 3.08, 19.74], [1.23, 4.94, 19.91], [0.77, 0.43, 20.0], [3.75, 4.78, 20.03], [1.25, 2.86, 21.45], [3.28, 7.05, 21.48], [3.76, 2.63, 21.59], [5.0, 4.48, 21.67], [0.01, 0.98, 21.78], [0.7, 6.22, 22.38], [3.22, 4.76, 22.88], [2.5, 2.83, 23.29], [2.47, 6.6, 23.35], [1.4, 1.14, 23.27], [0.65, 3.83, 23.63], [3.87, 1.01, 23.62], [2.14, 6.27, 36.24], [0.93, 0.83, 35.2], [3.36, 0.84, 35.2], [4.66, 2.65, 34.44], [2.15, 0.84, 33.22], [0.88, 2.65, 32.27], [3.41, 2.65, 32.27], [4.66, 0.84, 31.26], [2.15, 6.27, 30.21], [0.88, 0.86, 29.2], [3.4, 0.8, 29.21], [4.59, 2.65, 28.28], [2.24, 0.82, 27.1], [0.93, 6.29, 26.05], [3.42, 6.24, 26.1], [4.6, 0.86, 25.37], [2.14, 2.65, 36.24], [0.93, 4.45, 35.2], [3.36, 4.46, 35.2], [4.66, 6.27, 34.44], [2.15, 4.46, 33.22], [0.88, 6.27, 32.27], [3.41, 6.27, 32.27], [4.66, 4.46, 31.26], [2.15, 2.65, 30.21], [0.9, 4.44, 29.19], [3.41, 4.49, 29.23], [4.72, 6.26, 28.19], [2.15, 4.49, 27.11], [0.93, 2.61, 26.39], [3.44, 2.76, 26.11], [4.9, 4.36, 25.25]], "relaxed_positions_A": [[1.21, 3.31, 6.96], [3.4, 0.47, 6.99], [3.82, 3.24, 7.13], [0.03, 4.9, 7.4], [4.98, 1.58, 7.43], [0.85, 6.81, 7.48], [3.27, 5.32, 8.29], [2.53, 3.36, 8.71], [2.54, 7.16, 8.73], [1.27, 1.67, 9.06], [0.75, 4.51, 9.16], [3.82, 1.63, 9.17], [1.26, 6.79, 10.53], [3.22, 3.94, 10.58], [3.78, 6.7, 10.67], [0.02, 1.24, 10.85], [5.02, 5.04, 10.99], [0.7, 3.07, 11.44], [3.21, 1.58, 11.89], [2.52, 6.87, 12.39], [2.52, 3.38, 12.52], [1.26, 5.2, 12.67], [0.69, 0.69, 12.74], [3.78, 5.09, 12.78], [1.26, 3.04, 14.18], [3.21, 0.19, 14.22], [3.78, 2.92, 14.29], [0.0, 4.74, 14.44], [0.0, 1.25, 14.56], [0.69, 6.54, 15.07], [3.21, 5.05, 15.5], [2.52, 3.11, 16.01], [2.52, 6.85, 16.14], [1.26, 1.43, 16.28], [0.69, 4.16, 16.36], [3.78, 1.32, 16.39], [1.26, 6.51, 17.8], [3.21, 3.67, 17.83], [3.78, 6.39, 17.91], [0.0, 0.98, 18.05], [0.0, 4.72, 18.18], [0.7, 2.78, 18.68], [3.25, 1.29, 19.16], [2.53, 6.57, 19.63], [2.5, 3.08, 19.77], [1.24, 4.94, 19.89], [0.74, 0.41, 19.99], [3.76, 4.76, 20.02], [1.22, 2.84, 21.41], [3.27, 7.05, 21.47], [3.73, 2.62, 21.58], [4.99, 4.47, 21.69], [0.0, 0.98, 21.78], [0.7, 6.22, 22.37], [3.2, 4.76, 22.87], [2.51, 2.82, 23.34], [2.45, 6.6, 23.37], [1.41, 1.15, 23.24], [0.65, 3.8, 23.61], [3.86, 0.99, 23.62], [2.18, 6.27, 36.31], [0.96, 0.84, 35.27], [3.39, 0.84, 35.27], [4.7, 2.65, 34.5], [2.18, 0.84, 33.29], [0.91, 2.65, 32.34], [3.44, 2.65, 32.34], [4.7, 0.84, 31.33], [2.18, 6.27, 30.28], [0.92, 0.87, 29.27], [3.43, 0.8, 29.25], [4.59, 2.66, 28.3], [2.22, 0.83, 27.15], [0.96, 6.24, 26.09], [3.44, 6.31, 26.18], [4.68, 0.85, 25.36], [2.18, 2.65, 36.31], [0.96, 4.46, 35.27], [3.39, 4.46, 35.27], [4.7, 6.27, 34.5], [2.18, 4.46, 33.29], [0.91, 6.27, 32.34], [3.44, 6.27, 32.34], [4.7, 4.46, 31.33], [2.18, 2.65, 30.28], [0.93, 4.44, 29.22], [3.44, 4.5, 29.32], [4.76, 6.27, 28.22], [2.22, 4.49, 27.15], [0.96, 2.66, 26.43], [3.45, 2.71, 26.13], [4.86, 4.35, 25.25]], "largest_force_eV_per_A": 0.068}, "run_times": ["structure search with the learned potential PET-MAD and D3 (92 atoms): 373 s on 16 vCPUs (AMD EPYC).", "r²SCAN+rVV10 potentials and edges of a bulk crystal in our DFT code (12 atoms): 10 s on 16 vCPUs (Intel Xeon).", "HSE06 band edges of a bulk crystal in our DFT code (12 atoms): 11 s on 16 vCPUs (AMD EPYC).", "r²SCAN+rVV10 relaxation of a slab in our DFT code, 5 runs (32 to 92 atoms): 51 to 348 s each on 16 vCPUs (Intel Xeon).", "r²SCAN+rVV10 single point of a slab in our DFT code, 5 runs (32 to 92 atoms): 51 to 380 s each on 16 vCPUs (Intel Xeon)."]}